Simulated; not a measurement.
{"material": "R-3m Ba₃V₂O₈(01-15) on Pnma GeS(100)", "family": "junctions of semiconductors and insulators", "design": {"substrate": "GeS", "film": "Ba3V2O8", "fit": 1}, "method": "One abrupt interface between two stoichiometric slabs in vacuum, at 0 K, with the film strained to the substrate. Indices are on the axes of each space group's standard setting. Each crystal was relaxed beforehand in r²SCAN+rVV10 in VASP. The learned potential PET-MAD ranked its faces and endings, and with D3 chose the arrangement, and but for magnetic metals and some other magnets set the film's thinning and inner displacements and each slab's far face, which DFT holds as they are. r²SCAN+rVV10 in our DFT code (PAW, 480 eV, dipole correction) relaxed up to 6 Å on each side of the interface, and the same atoms of each slab alone, for up to three pairs of endings. The values are those of the pair with the highest work of separation less the cost of its two cuts, which is the potential's less what the bare slabs gain in DFT. Band edges are those of the unstrained bulk crystals in HSE06, plus any spin–orbit shift from r²SCAN in VASP, lined up by the atoms' potentials in each slab's middle, and followed to the interface along any field there.", "check_against_measurements": {"summary": "The valence offsets were compared with published measurements on 103 pairs, whatever face was measured, and the conduction offsets on 40, many of them derived from measured gaps. They were 0.91 and 0.93 eV off (root mean square). Half of the valence offsets were within 0.38 eV, but 19 missed by over 1 eV, and the worst by 3.9 eV. Sorted afterwards, those with a face that is said to be made neutral by a partly filled plane, or with a warning of a field, did no better than predicting no change, and those with a gap of over 6 eV were about 1.2 eV off. The work and the dipole are unchecked. About a fifth of the library was added after this comparison: most of its magnets, ordered alloys and semimetals, every crystal of over 24 atoms, and those with Pr, Nd or a noble gas.", "properties": {"valence offset": {"bar": "missed, with a mean error in a change of 0.92 eV, against a bar of 0.35 and 1.76 for predicting no change", "least_change_taken_as_resolved": "0.95 eV"}, "conduction offset": {"bar": "missed, with a mean error in a change of 0.70 eV, against a bar of 0.35 and 1.42 for predicting no change", "least_change_taken_as_resolved": "0.95 eV"}}}, "known_limit": "Our DFT code often warns that a k-mesh, which is shifted off Γ, lacks the crystal's symmetry. For 107 bulk crystals with that warning, the HSE06 gaps were within 0.1 eV of VASP's. Its effect on the slabs is untested.", "warnings": ["Nothing tests how far the two crystals would react in time, or whether this interface could be grown. Other faces, endings or oxygen contents can give very different values."], "substrate": {"formula": "GeS", "space_group": "Pnma", "lattice_lengths_A": [10.519, 3.602, 4.409], "face": "(100)", "cells_in_the_ending": 1, "outer_planes_before_relaxing": "GeS, GeS at 2.5 Å", "on_the_relaxed_bare_face": "each element's outermost atom lies at a depth of 0.0 Å for Ge and 0.3 Å for S", "hse06_gap_eV": 1.69, "r2scan_rvv10_gap_without_spin_orbit_coupling_eV": 1.3, "spin_orbit_coupling_included": true, "bare_ionisation_energy_eV": 5.16, "bare_electron_affinity_eV": 3.47}, "film": {"formula": "Ba3V2O8", "space_group": "R-3m", "lattice_lengths_A": [5.751, 5.751, 21.286], "face": "(01-15)", "cells_in_the_ending": 1, "outer_planes_before_relaxing": "O₃, O at 0.7 Å, Ba₃V₂ at 1.2 Å, O at 1.7 Å", "on_the_relaxed_bare_face": "each element's outermost atom lies at a depth of 0.0 Å for O, 1.1 Å for V and 1.1 Å for Ba", "note": "The lattice lengths are the unstrained crystal's, and the bare levels the strained film's.", "hse06_gap_eV": 5.34, "r2scan_rvv10_gap_without_spin_orbit_coupling_eV": 4.16, "spin_orbit_coupling_included": true, "bare_ionisation_energy_eV": 7.49, "bare_electron_affinity_eV": 2.15}, "fit": "1 cell of Ba₃V₂O₈(01-15) on 4 of GeS(100), with [2-1-10] along [011], in 63.5 Å² and 158 atoms; the film is strained by +3.7% and −2.5% in the plane and −0.5% along its normal", "values": {"valence_offset_eV": -2.78, "conduction_offset_eV": 0.88, "work_of_separation_J_per_m2": 0.48, "shortest_distance_across_A": 2.35, "interface_dipole_eV": -0.45, "alignment": "straddling (type I), with the lower conduction edge in GeS and the higher valence edge in GeS"}, "standard_errors": {}, "definitions": {"valence_offset_eV": "The film's valence edge less the substrate's.", "conduction_offset_eV": "The film's conduction edge less the substrate's.", "work_of_separation_J_per_m2": "The energy to part the interface into two relaxed slabs, with the film still strained.", "shortest_distance_across_A": "The shortest distance between an atom of the substrate and one of the film.", "interface_dipole_eV": "How far joining raises the film's levels against the substrate's, from where a common vacuum level puts them."}, "search": ["the learned potential PET-MAD, with D3's dispersion, relaxed 32 placings, and has a work of separation of 0.49 J/m² for this one", "GeS ends, before relaxing and in one cell of its face, in GeS, GeS at 2.5 Å", "Ba₃V₂O₈ ends, before relaxing and in one cell of its face, in O₃, O at 0.7 Å, Ba₃V₂ at 1.2 Å, O at 1.7 Å"], "other_endings": [], "bonding": "shortest distance across 2.35 Å (O–Ge, the film's atom first); contacts within 1.17 times their covalent radii and 0.7 Å of both atoms' shortest: Ba–S 1.6 per nm² at 3.46 Å, Ba–Ge 1.6 per nm² at 3.67 Å", "structure": {"cell_A": [[3.602, 4.409, 0.0], [-7.204, 8.819, 0.0], [0.0, 0.0, 57.6]], "symbols": "Ge S S Ge Ge S S Ge Ge S S Ge Ge S S Ge Ge S S Ge Ge S S Ge Ge S S Ge Ge S S Ge Ge S S Ge Ge S S Ge Ge S S Ge Ge S S Ge Ge S S Ge Ge S S Ge Ge S S Ge Ge S S Ge Ge S S Ge Ge S S Ge Ge S S Ge Ge S S Ge O O O O V Ba Ba Ba V O O O O O O O O V Ba Ba Ba V O O O O O O O O V Ba Ba Ba V O O O O O O O O V Ba Ba Ba V O O O O O O O O V Ba Ba Ba V O O O O O O O O V Ba Ba Ba V O O O O", "substrate_atoms": 80, "positions_from_the_learned_potential_A": [[-0.9, 7.06, 6.61], [-2.7, 8.66, 6.93], [-0.9, 6.47, 8.96], [-2.7, 4.87, 9.26], [-0.9, 8.24, 11.98], [-2.7, 6.64, 12.27], [-0.9, 4.44, 14.34], [-2.7, 6.03, 14.64], [-0.9, 7.19, 17.24], [-2.7, 8.79, 17.53], [-0.9, 6.58, 19.6], [-2.7, 4.99, 19.9], [-0.9, 8.24, 22.5], [-2.7, 6.64, 22.79], [-0.9, 4.44, 24.86], [-2.7, 6.03, 25.16], [-0.98, 7.2, 27.86], [-2.7, 8.78, 28.03], [-0.96, 6.53, 30.28], [-2.81, 5.05, 30.46], [-4.5, 7.06, 6.61], [-6.3, 8.66, 6.93], [-4.5, 6.47, 8.96], [-2.7, 9.28, 9.26], [-4.5, 8.24, 11.98], [-2.7, 11.05, 12.27], [-0.9, 8.85, 14.34], [-2.7, 10.44, 14.64], [-4.5, 7.19, 17.24], [-6.3, 8.79, 17.53], [-4.5, 6.58, 19.6], [-2.7, 9.4, 19.9], [-4.5, 8.24, 22.5], [-2.7, 11.05, 22.79], [-0.9, 8.85, 24.86], [-2.7, 10.44, 25.16], [-4.46, 7.23, 27.74], [-6.33, 8.78, 28.11], [-4.43, 6.72, 30.12], [-2.58, 9.62, 30.87], [-4.5, 11.46, 6.61], [0.9, 4.25, 6.93], [-4.5, 10.87, 8.96], [-6.3, 9.28, 9.26], [2.7, 3.83, 11.98], [0.9, 2.24, 12.27], [-4.5, 8.85, 14.34], [0.9, 1.63, 14.64], [-4.5, 11.6, 17.24], [0.9, 4.38, 17.53], [-4.5, 10.99, 19.6], [-6.3, 9.4, 19.9], [2.7, 3.83, 22.5], [0.9, 2.24, 22.79], [-4.5, 8.85, 24.86], [0.9, 1.63, 25.16], [-4.5, 11.52, 27.95], [0.86, 4.27, 28.24], [-4.51, 10.97, 30.33], [-6.33, 9.2, 30.5], [-0.9, 2.65, 6.61], [-2.7, 4.25, 6.93], [-0.9, 2.06, 8.96], [0.9, 4.87, 9.26], [-0.9, 3.83, 11.98], [0.9, 6.64, 12.27], [2.7, 4.44, 14.34], [0.9, 6.03, 14.64], [-0.9, 2.78, 17.24], [-2.7, 4.38, 17.53], [-0.9, 2.17, 19.6], [0.9, 4.99, 19.9], [-0.9, 3.83, 22.5], [0.9, 6.64, 22.79], [2.7, 4.44, 24.86], [0.9, 6.03, 25.16], [-0.95, 2.68, 27.98], [-2.73, 4.34, 28.21], [-0.96, 2.05, 30.33], [0.84, 4.9, 30.59], [1.34, 3.2, 50.99], [-2.75, 3.65, 50.72], [-1.02, 5.93, 50.77], [-3.99, 9.97, 50.36], [-2.09, 4.96, 49.89], [-5.58, 7.63, 49.72], [1.49, 5.67, 49.89], [-1.73, 8.3, 49.82], [-5.27, 11.02, 49.8], [-3.44, 6.0, 49.48], [2.56, 3.32, 48.64], [0.68, 1.25, 49.07], [-1.26, 4.42, 48.49], [-0.55, 7.53, 47.68], [-4.02, 8.24, 47.72], [-2.27, 10.43, 47.62], [1.6, 5.73, 47.17], [-3.35, 9.46, 46.72], [0.25, 3.26, 46.76], [-3.26, 5.86, 46.64], [-6.85, 8.48, 46.47], [0.36, 6.72, 46.49], [-4.63, 10.42, 46.12], [-2.54, 3.49, 45.48], [-0.7, 5.76, 45.53], [-2.51, 8.74, 45.44], [-5.4, 7.47, 44.57], [1.83, 3.89, 44.52], [-0.01, 1.62, 44.48], [-3.26, 5.83, 43.88], [2.51, 5.1, 43.52], [-1.07, 7.74, 43.48], [-4.62, 10.35, 43.39], [-0.95, 4.14, 43.3], [-4.54, 6.78, 43.27], [1.23, 6.05, 42.91], [-3.86, 7.99, 42.26], [-2.03, 10.26, 42.31], [3.37, 4.42, 42.22], [0.48, 3.15, 41.35], [-3.09, 3.98, 41.3], [-1.33, 6.12, 41.26], [-4.58, 10.33, 40.66], [-2.41, 5.19, 40.3], [-6.0, 7.83, 40.26], [1.26, 6.03, 40.17], [-2.27, 8.63, 40.08], [1.34, 2.46, 40.05], [-3.69, 6.14, 39.69], [2.02, 3.67, 39.04], [0.26, 1.53, 39.09], [-1.55, 4.51, 39.0], [-0.84, 7.65, 38.13], [-4.42, 8.47, 38.08], [-2.65, 10.62, 38.04], [1.28, 5.98, 37.42], [-3.7, 9.66, 37.08], [-0.13, 3.5, 37.11], [-3.67, 6.1, 36.97], [-3.59, 13.12, 36.9], [-0.01, 6.94, 36.82], [-4.95, 10.64, 36.42], [-2.97, 3.75, 35.8], [-1.09, 5.99, 35.88], [-2.82, 8.85, 35.87], [-5.73, 7.48, 35.06], [1.35, 4.24, 34.97], [-0.42, 2.01, 34.73], [-3.56, 6.0, 34.05], [2.03, 5.41, 33.92], [-1.54, 8.03, 33.8], [-4.91, 10.79, 33.76], [-1.32, 4.35, 33.73], [-4.88, 7.05, 33.66], [0.77, 6.38, 33.24], [-4.21, 8.4, 32.95], [-2.39, 10.52, 32.67], [2.84, 4.48, 32.79]], "relaxed_positions_A": [[-0.9, 7.06, 6.61], [-2.7, 8.66, 6.93], [-0.9, 6.47, 8.96], [-2.7, 4.87, 9.26], [-0.9, 8.24, 11.98], [-2.7, 6.64, 12.27], [-0.9, 4.44, 14.34], [-2.7, 6.03, 14.64], [-0.9, 7.19, 17.24], [-2.7, 8.79, 17.53], [-0.9, 6.58, 19.6], [-2.7, 4.99, 19.9], [-0.9, 8.24, 22.5], [-2.7, 6.64, 22.79], [-0.9, 4.44, 24.86], [-2.7, 6.03, 25.16], [-0.97, 7.25, 27.83], [-2.7, 8.86, 28.04], [-0.95, 6.57, 30.23], [-2.79, 5.07, 30.4], [-4.5, 7.06, 6.61], [-6.3, 8.66, 6.93], [-4.5, 6.47, 8.96], [-2.7, 9.28, 9.26], [-4.5, 8.24, 11.98], [-2.7, 11.05, 12.27], [-0.9, 8.85, 14.34], [-2.7, 10.44, 14.64], [-4.5, 7.19, 17.24], [-6.3, 8.79, 17.53], [-4.5, 6.58, 19.6], [-2.7, 9.4, 19.9], [-4.5, 8.24, 22.5], [-2.7, 11.05, 22.79], [-0.9, 8.85, 24.86], [-2.7, 10.44, 25.16], [-4.46, 7.26, 27.67], [-6.35, 8.77, 28.04], [-4.47, 6.68, 30.03], [-2.63, 9.51, 30.58], [-4.5, 11.46, 6.61], [0.9, 4.25, 6.93], [-4.5, 10.87, 8.96], [-6.3, 9.28, 9.26], [2.7, 3.83, 11.98], [0.9, 2.24, 12.27], [-4.5, 8.85, 14.34], [0.9, 1.63, 14.64], [-4.5, 11.6, 17.24], [0.9, 4.38, 17.53], [-4.5, 10.99, 19.6], [-6.3, 9.4, 19.9], [2.7, 3.83, 22.5], [0.9, 2.24, 22.79], [-4.5, 8.85, 24.86], [0.9, 1.63, 25.16], [-4.53, 11.55, 27.86], [0.85, 4.31, 28.18], [-4.53, 10.94, 30.24], [-6.34, 9.19, 30.43], [-0.9, 2.65, 6.61], [-2.7, 4.25, 6.93], [-0.9, 2.06, 8.96], [0.9, 4.87, 9.26], [-0.9, 3.83, 11.98], [0.9, 6.64, 12.27], [2.7, 4.44, 14.34], [0.9, 6.03, 14.64], [-0.9, 2.78, 17.24], [-2.7, 4.38, 17.53], [-0.9, 2.17, 19.6], [0.9, 4.99, 19.9], [-0.9, 3.83, 22.5], [0.9, 6.64, 22.79], [2.7, 4.44, 24.86], [0.9, 6.03, 25.16], [-0.93, 2.71, 27.91], [-2.71, 4.36, 28.15], [-0.94, 2.05, 30.25], [0.84, 4.93, 30.54], [1.37, 3.22, 50.93], [-2.72, 3.67, 50.67], [-0.99, 5.95, 50.72], [-3.96, 9.99, 50.31], [-2.06, 4.97, 49.84], [-5.55, 7.65, 49.67], [1.52, 5.68, 49.84], [-1.69, 8.31, 49.77], [-5.24, 11.04, 49.75], [-3.41, 6.01, 49.42], [2.59, 3.33, 48.59], [0.71, 1.26, 49.01], [-1.23, 4.44, 48.43], [-0.52, 7.54, 47.63], [-3.99, 8.26, 47.67], [-2.24, 10.45, 47.57], [1.63, 5.75, 47.12], [-3.32, 9.47, 46.67], [0.28, 3.27, 46.71], [-3.23, 5.87, 46.59], [-6.82, 8.5, 46.42], [0.39, 6.73, 46.44], [-4.6, 10.44, 46.06], [-2.51, 3.51, 45.43], [-0.67, 5.77, 45.48], [-2.48, 8.75, 45.39], [-5.37, 7.48, 44.52], [1.86, 3.9, 44.47], [0.02, 1.64, 44.43], [-3.23, 5.85, 43.83], [2.54, 5.11, 43.47], [-1.04, 7.76, 43.43], [-4.59, 10.37, 43.34], [-0.92, 4.15, 43.25], [-4.51, 6.8, 43.22], [1.26, 6.07, 42.86], [-3.83, 8.01, 42.21], [-1.99, 10.27, 42.26], [3.4, 4.43, 42.17], [0.51, 3.16, 41.3], [-3.06, 3.99, 41.25], [-1.3, 6.14, 41.21], [-4.55, 10.35, 40.61], [-2.38, 5.2, 40.25], [-5.97, 7.85, 40.21], [1.29, 6.04, 40.12], [-2.24, 8.65, 40.03], [1.37, 2.48, 40.0], [-3.66, 6.16, 39.64], [2.05, 3.68, 38.99], [0.29, 1.54, 39.04], [-1.52, 4.52, 38.95], [-0.81, 7.66, 38.08], [-4.38, 8.49, 38.03], [-2.62, 10.63, 37.99], [1.31, 5.99, 37.38], [-3.67, 9.67, 37.02], [-0.1, 3.52, 37.03], [-3.65, 6.12, 36.88], [-3.56, 13.13, 36.82], [0.02, 6.95, 36.77], [-4.92, 10.66, 36.37], [-2.92, 3.76, 35.77], [-1.05, 5.98, 35.84], [-2.77, 8.87, 35.82], [-5.65, 7.52, 35.05], [1.39, 4.25, 34.91], [-0.4, 2.02, 34.68], [-3.51, 6.01, 34.0], [2.06, 5.42, 33.86], [-1.55, 8.07, 33.66], [-4.87, 10.79, 33.68], [-1.31, 4.37, 33.68], [-4.86, 7.05, 33.62], [0.79, 6.39, 33.19], [-4.2, 8.4, 32.86], [-2.35, 10.52, 32.68], [2.88, 4.49, 32.73]], "largest_force_eV_per_A": 0.079}, "run_times": ["structure search with the learned potential PET-MAD and D3 (158 atoms): 340 s on 16 vCPUs (AMD EPYC).", "r²SCAN+rVV10 potentials and edges of a bulk crystal in our DFT code, 2 runs (8 to 13 atoms): 6 s each on 16 vCPUs (AMD EPYC, Intel Xeon).", "HSE06 band edges of a bulk crystal in our DFT code, 2 runs (8 to 13 atoms): 6 to 21 s each on 16 vCPUs (AMD EPYC).", "r²SCAN+rVV10 relaxation of a slab in our DFT code, 3 runs (78 to 158 atoms): 103 to 1,570 s each on 16 vCPUs (Intel Xeon).", "r²SCAN+rVV10 single point of a slab in our DFT code, 3 runs (78 to 158 atoms): 42 to 324 s each on 16 vCPUs (Intel Xeon)."]}